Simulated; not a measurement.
{"series": "The size of As on a site of O in crystals with a gap, at the charge -1", "what_changes": "the host", "about": "These values are gathered from the members' own records, and the series may have further members that aren't given here. A pair of members is compared in the methods that have both. The methods disagree on it if two put it in opposite orders, each by more than any stated margin, and it's otherwise too close to tell if one is within that margin. Signs are counted likewise. A percentage is null where the mean size is within the margin. Agreement between methods doesn't show that they're right.", "quantities": [{"quantity": "the relaxation volume with the Fermi level tied to the valence band's edge, in Å³", "methods_and_checks": ["Plane-wave PAW DFT, from supercells' stresses, with each method on its own lattice. Against measurements, and as a share of their mean size, HSE06 missed the volumes of 12 dopants in Si, Ge, GaAs and diamond by 20% on average, the pressure shifts of 16 levels in Si, Ge, GaAs and InP by 19%, and the traceless dipoles of 6 defects in Si and diamond by 26%, with every clear sign right. Most of those levels' shifts are largely the band's own. No other host was checked, and so no oxide or nitride."], "members": [{"member": "monoclinic HfO2", "HSE06": 7.3, "DD-r²SCAN": 7.0, "r²SCAN": 7.3}, {"member": "monoclinic ZrO2", "HSE06": 6.6, "DD-r²SCAN": 5.4, "r²SCAN": 5.8}, {"member": "wurtzite ZnO", "HSE06": 16.4, "DD-r²SCAN": 15.7, "r²SCAN": 15.1}, {"member": "α-Al2O3", "HSE06": 22.7, "DD-r²SCAN": 22.2, "r²SCAN": 22.7}, {"member": "α-quartz", "note": "This volume may depend on the supercell."}, {"member": "β-Ga2O3", "HSE06": 18.7, "DD-r²SCAN": 18.2, "r²SCAN": 18.9}]}]}